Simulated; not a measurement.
{"material": "amorphous Si₆₇Sr₂₄Al₉ oxide", "family": "silicate, aluminate and oxynitride glasses", "design": {"Al": 9, "Mg": 0, "Sr": 24, "La": 0, "Y": 0, "Sc": 0, "Ta": 0, "Ti": 0, "nitrogen": 0}, "nominal_atomic_percent": {"Si": 24.68, "Sr": 8.84, "Al": 3.31, "O": 63.17}, "method": "One small cell of this glass, which a learned potential quenched from the melt. r²SCAN in the DFT code relaxed the atoms without spin, in a cell whose volume the potential had set, and HSE06 was run on the result. A gap lies between a cell's highest filled and lowest empty levels at Γ, so tail and defect states count. The formation energy is from the elements' crystals and O₂ and N₂ molecules, with no correction. The quench is many orders of magnitude faster than any real melt's, and the glass has no hydrogen or pores, so a deposited film may be denser or lighter. This composition may crystallise or unmix when it is really melted.", "check_against_measurements": "None of these values has been checked against measurements.", "atoms_in_the_cell": {"Al": 4, "O": 51, "Si": 19, "Sr": 7}, "shows_crystalline_order": false, "formation_energy_ev_per_atom": -3.041, "r2scan_gap_ev": 4.485, "hse06_gap_ev": 5.544, "relaxation": {"converged": true, "steps": 15, "energy_change_ev": -0.205, "largest_force_left_ev_per_angstrom": 0.042}, "structure_from_the_learned_potential": {"cubic_cell_side_angstrom": 10.604, "positions_angstrom": {"Al": [[4.87, 4.663, 5.455], [10.034, 4.545, 4.03], [2.539, 10.21, 8.131], [4.511, 6.167, 9.67]], "O": [[1.425, 6.788, 6.138], [9.404, 1.135, 6.392], [9.51, 9.079, 2.272], [2.712, 3.471, 6.955], [1.282, 5.342, 0.102], [2.344, 0.883, 6.966], [5.885, 8.51, 3.518], [5.536, 7.413, 8.818], [0.725, 8.094, 0.501], [8.23, 2.463, 8.223], [10.236, 0.952, 9.113], [0.329, 2.817, 7.555], [7.912, 4.926, 7.52], [10.312, 3.626, 1.341], [5.132, 9.572, 0.097], [0.496, 6.824, 8.737], [4.668, 0.163, 2.702], [5.606, 2.991, 1.276], [3.489, 7.592, 10.113], [2.141, 0.192, 9.719], [0.213, 0.176, 0.873], [7.414, 0.099, 3.238], [3.93, 4.836, 8.78], [9.966, 0.432, 3.931], [9.051, 4.203, 9.971], [2.668, 6.25, 3.633], [4.204, 9.613, 8.22], [8.654, 8.824, 4.664], [9.467, 5.407, 2.627], [9.788, 8.057, 6.887], [6.524, 4.036, 9.584], [3.175, 8.45, 4.956], [9.202, 5.462, 5.253], [1.522, 8.972, 7.577], [9.241, 2.923, 4.314], [4.05, 6.159, 5.858], [5.217, 5.635, 0.601], [5.222, 3.536, 6.745], [7.536, 4.676, 1.412], [1.132, 4.335, 4.224], [7.452, 9.544, 7.006], [3.935, 3.989, 4.114], [9.493, 6.36, 0.338], [1.671, 9.39, 2.566], [1.014, 1.958, 5.207], [1.498, 2.466, 10.604], [2.383, 3.955, 1.981], [6.617, 4.93, 5.012], [4.345, 2.131, 8.739], [5.477, 0.074, 5.146], [7.45, 7.109, 6.105]], "Si": [[7.814, 5.507, 6.021], [7.959, 3.988, 8.84], [8.861, 9.943, 3.503], [2.532, 4.58, 3.497], [9.185, 4.85, 1.004], [4.073, 3.486, 7.936], [2.753, 6.928, 5.178], [1.646, 2.315, 6.708], [4.649, 8.64, 9.505], [0.838, 0.985, 10.235], [10.022, 1.676, 4.96], [0.431, 9.307, 1.572], [8.382, 8.494, 6.282], [6.147, 4.309, 0.565], [9.69, 1.814, 7.863], [1.223, 3.872, 0.831], [5.83, 10.133, 3.645], [0.372, 6.683, 10.347], [0.686, 7.648, 7.341]], "Sr": [[7.713, 6.93, 3.091], [5.285, 8.329, 6.312], [3.763, 8.187, 2.03], [4.172, 1.234, 0.408], [6.755, 2.754, 3.352], [2.711, 0.089, 4.362], [6.119, 1.026, 7.333]]}}, "structure_relaxed_by_dft": {"cubic_cell_side_angstrom": 10.604, "positions_angstrom": {"Al": [[4.874, 4.64, 5.486], [9.984, 4.538, 4.091], [2.552, 10.202, 8.176], [4.488, 6.133, 9.627]], "O": [[1.479, 6.765, 6.207], [9.433, 1.163, 6.4], [9.477, 9.18, 2.204], [2.776, 3.403, 6.919], [1.254, 5.441, 0.105], [2.291, 0.832, 6.97], [5.897, 8.523, 3.454], [5.504, 7.378, 8.783], [0.634, 8.189, 0.418], [8.282, 2.513, 8.211], [10.265, 1.006, 9.106], [0.372, 2.849, 7.532], [7.75, 4.983, 7.613], [10.346, 3.738, 1.402], [5.171, 9.446, 0.139], [0.311, 6.821, 8.734], [4.642, 0.148, 2.703], [5.524, 2.989, 1.346], [3.484, 7.547, 10.124], [2.167, 0.259, 9.749], [0.241, 0.286, 0.883], [7.408, 0.132, 3.246], [3.943, 4.745, 8.796], [10.0, 0.389, 3.976], [9.038, 4.275, 9.998], [2.673, 6.263, 3.683], [4.22, 9.61, 8.268], [8.627, 8.784, 4.565], [9.258, 5.387, 2.751], [9.871, 8.133, 6.757], [6.514, 3.853, 9.625], [3.206, 8.452, 5.013], [9.278, 5.251, 5.5], [1.562, 8.9, 7.729], [9.248, 2.868, 4.265], [4.08, 6.149, 5.888], [5.258, 5.622, 0.542], [5.253, 3.481, 6.752], [7.498, 4.598, 1.392], [1.096, 4.339, 4.169], [7.502, 9.529, 6.918], [3.899, 3.986, 4.145], [9.461, 6.397, 0.491], [1.652, 9.401, 2.519], [1.042, 1.967, 5.185], [1.476, 2.573, 10.573], [2.411, 4.063, 1.95], [6.627, 4.874, 5.054], [4.383, 2.038, 8.723], [5.472, 0.069, 5.138], [7.509, 7.083, 6.086]], "Si": [[7.817, 5.474, 6.059], [7.939, 4.001, 8.877], [8.851, 9.973, 3.501], [2.521, 4.607, 3.503], [9.141, 4.844, 1.075], [4.11, 3.402, 7.937], [2.784, 6.929, 5.227], [1.667, 2.295, 6.696], [4.645, 8.585, 9.514], [0.863, 1.071, 10.223], [10.052, 1.668, 4.96], [0.416, 9.385, 1.52], [8.417, 8.467, 6.194], [6.103, 4.242, 0.557], [9.731, 1.87, 7.854], [1.232, 3.967, 0.822], [5.808, 10.13, 3.641], [0.286, 6.735, 10.345], [0.686, 7.638, 7.361]], "Sr": [[7.716, 7.186, 2.489], [5.333, 8.29, 6.342], [3.748, 8.175, 1.998], [4.272, 1.133, 0.401], [6.793, 2.831, 3.353], [2.694, 0.057, 4.391], [6.166, 0.982, 7.312]]}}, "run_times": ["a learned potential's quench at 7 K/ps in LAMMPS, 4 melts to a run, 4 runs (399 to 402 atoms): 4,581 to 4,897 s each on 4 vCPUs (AMD EPYC).", "a learned potential's quench of 6 small cells in LAMMPS (79 atoms): 172 s on 4 vCPUs (AMD EPYC).", "r²SCAN relaxation, 6 runs (79 to 81 atoms): 30 to 119 s each on 16 vCPUs (Intel Xeon).", "r²SCAN single point, 6 runs (79 to 81 atoms): 6 to 16 s each on 16 vCPUs (AMD EPYC, Intel Xeon).", "HSE06 single point, 6 runs (79 to 81 atoms): 17 to 45 s each on 16 vCPUs (AMD EPYC, Intel Xeon)."]}